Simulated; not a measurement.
{"series": "Paramagnetic pairs with Li on a site of Ga in wurtzite GaN, at the charge 0", "what_changes": "its partner (a small v is a vacancy)", "about": "These values are gathered from the members' own records, and the series may have further members that aren't given here. A pair of members is compared in the methods that have both. The methods disagree on it if two put it in opposite orders, each by more than any stated margin, and it's otherwise too close to tell if one is within that margin. Signs are counted likewise. A percentage is null where the mean size is within the margin. Agreement between methods doesn't show that they're right.", "quantities": [{"quantity": "the principal hyperfine coupling of ⁶⁹Ga, for the shell and along the axis where it's largest in HSE06, in MHz", "methods_and_checks": ["These are calculated by DFT in VASP, in HSE06, a dielectric-dependent PBE0, r²SCAN and PBEsol, all at HSE06's static structure, with no spin–orbit coupling. Even in the hybrids, a small isotropic part can be off by tens of per cent or more for that reason, as each record's tests on radicals show. Each cell has one k-point. For the same spin density a coupling goes as 1/S. Against measured couplings, HSE06's median error in size was 7% for nuclei other than transition-metal guests' own, which passed our check, and 39% for those, which missed it: d³ and d⁵ ions were too small, and the d⁷ and d⁸ ions of Co, Ni and Cu too large."], "members": [{"member": "Al_Ga, S = 1", "HSE06": -53.7, "DD-PBE0": -51.6, "r²SCAN": -53.1, "PBEsol": -38.3}, {"member": "Fe_Ga, S = 5/2", "note": "another state is close; has opposed spins", "HSE06": 23.3, "DD-PBE0": 22.0, "r²SCAN": 22.8, "PBEsol": 21.9}, {"member": "Ge_Ga, S = 1/2", "HSE06": -97.8, "DD-PBE0": -93.8, "r²SCAN": -97.5, "PBEsol": -72.3}, {"member": "H_i, S = 1/2", "HSE06": -105.0, "DD-PBE0": -100.0, "r²SCAN": -100.0, "PBEsol": -66.5}, {"member": "In_Ga, S = 1", "HSE06": -54.2, "DD-PBE0": -51.9, "r²SCAN": -53.1, "PBEsol": -37.1}, {"member": "Li_i, S = 1/2", "HSE06": -95.7, "DD-PBE0": -91.2, "r²SCAN": -91.5, "PBEsol": -60.8}, {"member": "Mn_Ga, S = 1", "HSE06": 39.3, "DD-PBE0": 37.2, "r²SCAN": 41.6, "PBEsol": 39.6}, {"member": "O_N, S = 1/2", "HSE06": -101.0, "DD-PBE0": -96.6, "r²SCAN": -99.8, "PBEsol": -71.8}, {"member": "S_N, S = 1/2", "HSE06": -103.0, "DD-PBE0": -98.7, "r²SCAN": -104.0, "PBEsol": -74.2}, {"member": "Sc_Ga, S = 1", "note": "another state is close", "HSE06": -53.1, "DD-PBE0": -51.0, "r²SCAN": -52.7, "PBEsol": -39.1}, {"member": "Si_Ga, S = 1/2", "HSE06": -96.9, "DD-PBE0": -92.8, "r²SCAN": -96.5, "PBEsol": -71.2}, {"member": "Sn_Ga, S = 1/2", "HSE06": -104.0, "DD-PBE0": -100.0, "r²SCAN": -104.0, "PBEsol": -76.5}, {"member": "v_N, S = 1/2", "note": "never the lowest charge", "HSE06": 272.0, "DD-PBE0": 272.0, "r²SCAN": 291.0, "PBEsol": 291.0}], "agreement": {"margin": 1.0, "all methods": {"on_each_member's_sign": {"agree": 13, "disagree": 0}, "on_each_pair's_order": {"agree": 66, "disagree": 5, "too_close_to_tell": 7}}, "DD-PBE0 against HSE06": {"on_each_member's_sign": {"agree": 13, "disagree": 0}, "on_each_pair's_order": {"agree": 72, "disagree": 0, "too_close_to_tell": 6}, "mean_difference": 2.57, "mean_absolute_difference_as_percent_of_the_mean_size": 3.4, "mean_absolute_difference_in_changes_between_members_as_percent_of_their_mean_size": 2.7}, "r²SCAN against HSE06": {"on_each_member's_sign": {"agree": 13, "disagree": 0}, "on_each_pair's_order": {"agree": 70, "disagree": 1, "too_close_to_tell": 7}, "mean_difference": 2.54, "mean_absolute_difference_as_percent_of_the_mean_size": 3.0, "mean_absolute_difference_in_changes_between_members_as_percent_of_their_mean_size": 4.6}, "PBEsol against HSE06": {"on_each_member's_sign": {"agree": 13, "disagree": 0}, "on_each_pair's_order": {"agree": 66, "disagree": 5, "too_close_to_tell": 7}, "mean_difference": 21.1, "mean_absolute_difference_as_percent_of_the_mean_size": 23.1, "mean_absolute_difference_in_changes_between_members_as_percent_of_their_mean_size": 14.4}}}, {"quantity": "the principal hyperfine coupling of ¹⁴N, for the shell and along the axis where it's largest in HSE06, in MHz", "methods_and_checks": ["These are calculated by DFT in VASP, in HSE06, a dielectric-dependent PBE0, r²SCAN and PBEsol, all at HSE06's static structure, with no spin–orbit coupling. Even in the hybrids, a small isotropic part can be off by tens of per cent or more for that reason, as each record's tests on radicals show. Each cell has one k-point. For the same spin density a coupling goes as 1/S. Against measured couplings, HSE06's median error in size was 7% for nuclei other than transition-metal guests' own, which passed our check, and 39% for those, which missed it: d³ and d⁵ ions were too small, and the d⁷ and d⁸ ions of Co, Ni and Cu too large."], "members": [{"member": "Al_Ga, S = 1", "HSE06": 48.7, "DD-PBE0": 45.3, "r²SCAN": 53.4, "PBEsol": 28.8}, {"member": "Fe_Ga, S = 5/2", "note": "another state is close; has opposed spins", "HSE06": 19.9, "DD-PBE0": 18.7, "r²SCAN": 22.5, "PBEsol": 12.1}, {"member": "Ge_Ga, S = 1/2", "HSE06": 102.0, "DD-PBE0": 96.7, "r²SCAN": 118.0, "PBEsol": 65.7}, {"member": "H_i, S = 1/2", "HSE06": 95.7, "DD-PBE0": 88.3, "r²SCAN": 98.7, "PBEsol": 49.1}, {"member": "In_Ga, S = 1", "HSE06": 48.1, "DD-PBE0": 44.5, "r²SCAN": 52.3, "PBEsol": 28.6}, {"member": "Li_i, S = 1/2", "HSE06": 96.9, "DD-PBE0": 89.6, "r²SCAN": 102.0, "PBEsol": 53.4}, {"member": "Mn_Ga, S = 1", "HSE06": -8.13, "DD-PBE0": -6.64, "r²SCAN": -4.94, "PBEsol": -4.11}, {"member": "O_N, S = 1/2", "HSE06": 101.0, "DD-PBE0": 95.2, "r²SCAN": 114.0, "PBEsol": 63.2}, {"member": "S_N, S = 1/2", "HSE06": 101.0, "DD-PBE0": 95.5, "r²SCAN": 115.0, "PBEsol": 60.2}, {"member": "Sc_Ga, S = 1", "note": "another state is close", "HSE06": 48.2, "DD-PBE0": 44.7, "r²SCAN": 52.7, "PBEsol": 28.0}, {"member": "Si_Ga, S = 1/2", "HSE06": 103.0, "DD-PBE0": 96.9, "r²SCAN": 118.0, "PBEsol": 66.3}, {"member": "Sn_Ga, S = 1/2", "HSE06": 102.0, "DD-PBE0": 95.8, "r²SCAN": 116.0, "PBEsol": 63.1}, {"member": "v_N, S = 1/2", "note": "never the lowest charge. In PBEsol this coupling differs between the one k-point and a mesh by 25% of the larger.", "HSE06": 11.5, "DD-PBE0": 11.4, "r²SCAN": 12.9, "PBEsol": 10.9}], "agreement": {"margin": 1.0, "all methods": {"on_each_member's_sign": {"agree": 13, "disagree": 0}, "on_each_pair's_order": {"agree": 67, "disagree": 0, "too_close_to_tell": 11}}, "DD-PBE0 against HSE06": {"on_each_member's_sign": {"agree": 13, "disagree": 0}, "on_each_pair's_order": {"agree": 67, "disagree": 0, "too_close_to_tell": 11}, "mean_difference": -4.15, "mean_absolute_difference_as_percent_of_the_mean_size": 6.4, "mean_absolute_difference_in_changes_between_members_as_percent_of_their_mean_size": 7.0}, "r²SCAN against HSE06": {"on_each_member's_sign": {"agree": 13, "disagree": 0}, "on_each_pair's_order": {"agree": 67, "disagree": 0, "too_close_to_tell": 11}, "mean_difference": 7.75, "mean_absolute_difference_as_percent_of_the_mean_size": 11.4, "mean_absolute_difference_in_changes_between_members_as_percent_of_their_mean_size": 13.9}, "PBEsol against HSE06": {"on_each_member's_sign": {"agree": 13, "disagree": 0}, "on_each_pair's_order": {"agree": 67, "disagree": 0, "too_close_to_tell": 11}, "mean_difference": -26.5, "mean_absolute_difference_as_percent_of_the_mean_size": 39.8, "mean_absolute_difference_in_changes_between_members_as_percent_of_their_mean_size": 43.2}}}]}